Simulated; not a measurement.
{"title": "Diffusion of Ru through Ti₂AlN, as an interstitial", "series": ["Guests in Ti₂AlN, between the sites", "Ru in conducting nitrides, between the sites"], "method": "Plane-wave PAW DFT in our DFT code, in a neutral periodic cell of the ideal crystal, of fixed size, at 0 K, with no zero-point energy or spin–orbit coupling. The learned potential PET-OMat-S 1.0 proposed starting structures, and gives none of the values. r²SCAN relaxed them with quicker settings: a 2×2×2 k-mesh, a smearing of 0.2 eV, coarser grids, larger cores for a host's late metals, and plane waves that fade out around 390 eV. r²SCAN's energies are single points at those structures, on a 6×6×5 mesh (interpolated from a coarser one) with that cutoff at 510 eV and a search for lower electronic and magnetic states, and are extrapolated from a smearing of 0.1 eV to none. PBEsol, RPBE and optB86b-vdW gave single points on the coarse mesh, with spin only where r²SCAN has moments and with those structures stretched to each one's own lattice, and take r²SCAN's correction for the mesh. HSE06 did likewise at r²SCAN's lattice, for r²SCAN's lowest form and highest saddle alone, though a hybrid on so coarse a mesh is unreliable in a conductor.", "search": "The potential found 20 forms and tried 62 paths between them. r²SCAN then made 23 relaxations, screened the saddles that could matter by single points, and made 16 climbing-image elastic bands, from bent starts. No saddle's vibrations were calculated. The search lets the guest push out a host atom that stays near, but adds no other defect to the ideal crystal. This is diffusion through the perfect lattice, while in a real film grain boundaries are often much faster.", "definitions": "The migration barrier is the highest saddle of the lowest path found on which the guest can travel without end, over the defect's lowest form. The highest saddle over the guest's own element is the solution energy plus the barrier. The guest comes from hexagonal close-packed Ru. A relaxation volume is by how much the defect would swell the crystal at a fixed shape (which the bulk modulus also assumes), and directions are on the conventional cell's three axes.", "known_errors": "Interstitials' barriers in compounds haven't been checked against measurements. In tests, a final mesh 1.6 times as dense moved 9 barriers by 0.01 eV on average (0.4% of their size, and 0.03 eV at most), and 21 vacancies' formation energies by 0.03 eV on average (1.4% of their size, and 0.13 eV at most). Cells of twice the size moved 14 barriers by 0.09 eV on average (3.0% of their size, and 0.39 eV at most), and 12 vacancies' formation energies by 0.07 eV on average (2.3% of their size, and 0.29 eV at most). VASP in our DFT code's place moved 7 barriers by 0.01 eV on average (0.3% of their size, and 0.02 eV at most), and 4 vacancies' formation energies by 0.01 eV on average (0.3% of their size, and 0.02 eV at most). The search can miss a lower path or form. Of 53 routes that a test searched again, twice as hard and with other potentials, 4 ended with a saddle or a resting form over 0.1 eV lower, and 2 with one that much higher, by up to 23% of the barrier. ", "host": {"name": "Ti₂AlN", "structure": "layered MAX phase", "space_group": "P6_3/mmc (194)", "r²SCAN lattice constants, Å": [2.977, 2.977, 13.621], "r²SCAN bulk modulus, GPa": 167, "supercell": "128 sites, at least 11.91 Å from their images", "formation energy, eV per atom": {"r²SCAN": -1.3, "PBEsol": -1.29, "RPBE": -1.07, "optB86b-vdW": -1.28}, "r²SCAN mean Bader charges, e": {"Ti": 1.36, "Al": -0.84, "N": -1.88}}, "values": {"migration barrier, eV": {"r²SCAN": 0.46, "PBEsol": 0.39, "RPBE": 0.37, "optB86b-vdW": 0.4, "HSE06": 0.43}, "solution energy, eV": {"r²SCAN": 1.49, "PBEsol": 1.75, "RPBE": 1.54, "optB86b-vdW": 1.61}, "highest saddle over the guest's own element, eV": {"r²SCAN": 1.95, "PBEsol": 2.14, "RPBE": 1.91, "optB86b-vdW": 2.01}, "directions": "That barrier is for travel within the (0 0 1) plane or any equivalent.", "migration barrier in all three dimensions (an upper bound), eV": {"r²SCAN": 7.37, "PBEsol": 7.2, "RPBE": 6.84, "optB86b-vdW": 7.03}, "agreement": "r²SCAN, PBEsol, RPBE and optB86b-vdW put the migration barrier from 0.37 to 0.46 eV, a spread of 20% of r²SCAN's value."}, "rates": {"about": "Each is log₁₀ of a rate in s⁻¹, as ν exp(−E/kT) with that functional's energy. ν is 3.7 THz, the frequency in a sine-shaped well of the limiting hop's r²SCAN height, length and mass. That leaves out the entropy and the number of equivalent hops, which can add two or more decades, and an error of 0.1 eV is 0.75 decades at 400 °C.", "one interstitial's passages over the highest saddle": {"100 °C": {"r²SCAN": 6.3, "PBEsol": 7.3, "RPBE": 7.6, "optB86b-vdW": 7.2}, "400 °C": {"r²SCAN": 9.1, "PBEsol": 9.7, "RPBE": 9.8, "optB86b-vdW": 9.6}, "800 °C": {"r²SCAN": 10.4, "PBEsol": 10.7, "RPBE": 10.8, "optB86b-vdW": 10.7}}}, "the lowest form, in r²SCAN": {"form": "The guest lies off the sites, 0.98 Å from the nearest. Empty or shared site: Al (1.0 Å from the guest). An atom of Al lies off the sites, 2.27 Å from the guest.", "guest's nearest atoms' distances, Å": {"Al": [2.27, 2.36, 2.51, 2.74], "Ti": [2.56, 2.56, 2.85, 2.86]}, "guest's moment, μB": 0.0, "relaxation volume, Å³": 11.7, "atoms around the guest (x y z from it, Å)": "Al 2.22 -0.47 0.00; Al -2.34 0.28 0.00; Al -0.56 -2.45 0.00; Ti -0.57 1.09 -2.25; Ti -0.57 1.09 2.25; Al -0.50 2.69 0.00; Ti 0.95 -1.51 -2.23; Ti 0.95 -1.51 2.23; Ti -2.01 -1.47 -2.21; Ti -2.01 -1.47 2.21; Ti 2.44 1.09 -2.20; Ti 2.44 1.09 2.20"}, "the highest saddle, in r²SCAN": {"on a hop in which": "an atom of Al moves 2.49 Å", "that atom's nearest atoms' distances, Å": {"Ru": [2.24], "Al": [2.47, 2.75, 2.76], "Ti": [2.55, 2.65, 2.82]}, "guest's nearest atoms' distances, Å": {"Al": [2.24, 2.28, 2.35], "Ti": [2.52, 2.65, 2.79, 2.86]}, "guest's Bader charge, e": -3.49, "guest's Bader volume, Å³": 29.2, "guest's moment, μB": 0.0, "relaxation volume, Å³": 13.9, "atoms around the guest (x y z from it, Å)": "Al -0.55 -2.15 -0.32; Al 1.78 1.39 -0.27; Al -1.90 1.36 -0.24; Ti 1.38 -0.61 2.03; Ti -1.61 -0.62 2.01; Ti -0.12 1.94 2.00; Ti 1.36 -0.64 -2.43; Ti -1.61 -0.64 -2.44; Ti -0.11 1.93 -2.42; Al 2.78 -1.48 -0.22; N -0.12 0.23 3.22"}, "path": {"about": "Energies here are r²SCAN's with the quicker settings, over form A, which is the lowest with the final ones. These hops can be repeated without end, and each round advances the guest by 2.58 Å along [1 2 0] on average.", "forms": {"A": {"energy, eV": 0.0, "form": "The guest lies off the sites, 0.98 Å from the nearest. Empty or shared site: Al (1.0 Å from the guest). An atom of Al lies off the sites, 2.27 Å from the guest."}}, "hops": [{"from": "A", "to": "A", "in which": "an atom of Al moves 2.49 Å", "top, eV": 0.48}, {"from": "A", "to": "A", "in which": "an atom of Al moves 1.22 Å, an atom of Al moves 1.18 Å and the guest moves 1.07 Å", "top, eV": 0.37}, {"from": "A", "to": "A", "in which": "the guest moves 1.36 Å", "top, eV": 0.37}]}, "run_times": ["r²SCAN relaxation of the perfect supercell, in our DFT code (128 atoms): 70 s on 16 vCPUs (AMD EPYC).", "r²SCAN single points at the full cutoff, on the fine mesh with a search for lower electronic states, and on the coarse mesh, in our DFT code, 6 runs (128 to 129 atoms): 373 to 1,243 s each on 32 vCPUs (AMD EPYC, Intel Xeon).", "single points in PBEsol, RPBE, optB86b-vdW, in our DFT code, 2 runs (128 to 129 atoms): 147 to 1,338 s each on 8 vCPUs (AMD EPYC).", "relaxations of a reference crystal or molecule in each functional, in our DFT code, 10 runs (2 to 8 atoms): 4 to 39 s each on 8 vCPUs (AMD EPYC).", "a search for forms and paths with the learned potential PET-OMat-S 1.0, which only proposes structures (129 atoms): 1,391 s on 8 vCPUs (AMD EPYC).", "a stretch of the search for the lowest path, which is many r²SCAN relaxations and elastic bands, in our DFT code, 5 runs (129 atoms): 3 to 3,243 s each on 16 vCPUs (AMD EPYC, Intel Xeon).", "single points in HSE06, in our DFT code (129 atoms): 64 s on one H200."]}